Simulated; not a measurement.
{"formula": "Ba20Ga5Rh7O44", "space_group": "Pm", "property": "orbital make-up of the electronic states", "method": {"name": "r²SCAN, with Löwdin's projections of the states", "program": "our DFT code", "known_error": "In our tests on 61 crystals, our DFT code and VASP agreed within 0.05 eV on a centre and 1 point on a share nine times in ten, but another choice of orbitals often changes a share by 10 to 60% of itself, and typically moves a centre by 0.1 eV, or by 0.3 for an early metal's d and 0.7 for a metal's p."}, "notes": ["Our DFT code projects the states on free atoms' orbitals, made orthogonal by Löwdin's method, and our own script averages over energy, so counts and shares are approximate.", "A shell's centre is the mean energy of the middle 80% of its filled states, over all its element's atoms, and its marks are the means around their 10% and 90% points. Its count includes its share of the bonds, so a formally empty shell has one too.", "What a shell has below the lowest energy that is counted, as in the 2s bands of N, O and F, is left out, so its count can be short.", "Energies are from the Fermi level, and states are counted down to −12 eV, or −17 for Ba 5p and Ga 4s. A shell may have gaps between its marks, so its centre is a mean and needn't be a level. Weight in a distant band can pull a mark far out, and the centre too.", "Densities of states are of both spins, and are converged to about 5%, except beside narrow peaks and in dips. Those at the Fermi level are averaged over about 0.1 eV, so beside a steep edge they take in its tail.", "The rest of the states lies in shells that aren't named, such as most elements' outer s, or in no orbital, as between the atoms. Most metals' empty p shells aren't projected on, so their neighbours' counts and shares take in part of that weight.", "The empty d shell of Ba is projected on for the shares, and not for the counts.", "The d shell of Ba is wide enough to take in part of the neighbours' states, so its weight at the Fermi level can be too high.", "These states are calculated without spin–orbit coupling, which would split Ba 5p.", "The remaining notes are on the crystal's structure and ground state.", "Without a U, r²SCAN can turn an insulating oxide or halide with moments into a metal.", "r²SCAN can give a metal moments that are too large, or that the real one lacks, and can choose the wrong order."], "caution": "The crystal's structure or ground state is in some doubt; see the notes after the results.", "structure": {"cell": {"a": 11.114, "b": 5.8, "c": 18.885, "beta": 90.12}, "sites": [["Ba", "1a", 0, 0, 0], ["Ba", "1a", 0.072, 0, 0.269], ["Ba", "1a", 0.1552, 0, 0.8023], ["Ba", "1a", 0.2379, 0, 0.4661], ["Ba", "1a", 0.3558, 0, 0.9663], ["Ba", "1a", 0.4443, 0, 0.3036], ["Ba", "1a", 0.5219, 0, 0.7612], ["Ba", "1a", 0.6006, 0, 0.4997], ["Ba", "1a", 0.6761, 0, 0.0804], ["Ba", "1a", 0.9224, 0, 0.5814], ["Ba", "1b", 0.0164, 0.5, 0.3981], ["Ba", "1b", 0.0993, 0.5, 0.6591], ["Ba", "1b", 0.1772, 0.5, 0.0764], ["Ba", "1b", 0.4232, 0.5, 0.5787], ["Ba", "1b", 0.4985, 0.5, 0.1587], ["Ba", "1b", 0.5777, 0.5, 0.8978], ["Ba", "1b", 0.6587, 0.5, 0.3585], ["Ba", "1b", 0.7442, 0.5, 0.693], ["Ba", "1b", 0.8555, 0.5, 0.1953], ["Ba", "1b", 0.9446, 0.5, 0.8572], ["Ga", "1a", 0.2912, 0, 0.6393], ["Ga", "1a", 0.3077, 0, 0.1398], ["Ga", "1a", 0.853, 0, 0.399], ["Ga", "1b", 0.7892, 0.5, 0.5195], ["Ga", "1b", 0.8088, 0.5, 0.021], ["Rh", "1a", 0.7514, 0, 0.8931], ["Rh", "1a", 0.7535, 0, 0.2647], ["Rh", "1a", 0.8427, 0, 0.7635], ["Rh", "1b", 0.2509, 0.5, 0.2661], ["Rh", "1b", 0.2573, 0.5, 0.8966], ["Rh", "1b", 0.343, 0.5, 0.3981], ["Rh", "1b", 0.348, 0.5, 0.767], ["O", "1a", 0.0186, 0, 0.4171], ["O", "1a", 0.1436, 0, 0.5985], ["O", "1a", 0.186, 0, 0.0766], ["O", "1a", 0.4167, 0, 0.5791], ["O", "1a", 0.4556, 0, 0.0987], ["O", "1a", 0.5854, 0, 0.9204], ["O", "1a", 0.6712, 0, 0.3567], ["O", "1a", 0.7409, 0, 0.6808], ["O", "1a", 0.8557, 0, 0.1832], ["O", "1a", 0.9245, 0, 0.8592], ["O", "1b", 0.0856, 0.5, 0.2412], ["O", "1b", 0.1752, 0.5, 0.801], ["O", "1b", 0.2399, 0.5, 0.4793], ["O", "1b", 0.3599, 0.5, 0.9793], ["O", "1b", 0.4228, 0.5, 0.3017], ["O", "1b", 0.514, 0.5, 0.7403], ["O", "1b", 0.6434, 0.5, 0.5635], ["O", "1b", 0.6842, 0.5, 0.0823], ["O", "1b", 0.9139, 0.5, 0.5817], ["O", "1b", 0.9557, 0.5, 0.0626], ["O", "2c", 0.1496, 0.2671, 0.9304], ["O", "2c", 0.233, 0.2734, 0.3444], ["O", "2c", 0.296, 0.2621, 0.194], ["O", "2c", 0.3037, 0.2589, 0.6953], ["O", "2c", 0.3688, 0.2707, 0.8447], ["O", "2c", 0.4486, 0.2666, 0.4314], ["O", "2c", 0.6486, 0.234, 0.2301], ["O", "2c", 0.7309, 0.229, 0.8153], ["O", "2c", 0.795, 0.2409, 0.9654], ["O", "2c", 0.8019, 0.2443, 0.4623], ["O", "2c", 0.8619, 0.2279, 0.3138], ["O", "2c", 0.9502, 0.2333, 0.73]], "relaxed_in": "r²SCAN", "starting_structure": "a guess, made by putting other elements into another crystal's structure, and relaxing or resizing it with learned potentials"}, "values": {"filled_shells": {"Ba 5p": {"electrons_per_atom": 5.9, "centre_eV": -11.6, "lower_mark_eV": -12.0, "upper_mark_eV": -10.5}, "Ga 4s": {"electrons_per_atom": 0.5, "centre_eV": -6.07, "lower_mark_eV": -7.5, "upper_mark_eV": -3.7}, "Ga 4p": {"electrons_per_atom": 0.8, "centre_eV": -3.79, "lower_mark_eV": -7.6, "upper_mark_eV": -2.2}, "Rh 4d": {"electrons_per_atom": 6.8, "centre_eV": -4.17, "lower_mark_eV": -6.2, "upper_mark_eV": -0.5}, "O 2p": {"electrons_per_atom": 5.1, "centre_eV": -2.74, "lower_mark_eV": -5.6, "upper_mark_eV": -1.2}}, "states_at_the_fermi_level_per_eV_per_atom": 0.16, "mean_states_per_eV_per_atom_in_ranges_from_the_fermi_level": {"−1.5 to 0 eV": 0.47, "−0.3 to 0 eV": 0.26, "0 to 0.3 eV": 0.23, "0 to 1.5 eV": 0.11}, "shares_at_the_fermi_level_percent": {"O 2p": 49, "Rh 4d": 43, "Ba 5d": 4, "the rest": 3}, "states_at_the_fermi_level_per_eV_per_atom_of_its_element": {"Ba 5d": 0.027, "Ga 4s": 0.002, "Ga 4p": 0.004, "Rh 4d": 0.76, "O 2p": 0.14}}, "ground_state": {"method": "r²SCAN", "program": "our DFT code", "energy_above_hull_meV_per_atom": 0, "magnetic_order": "ferromagnetic", "kind_of_order_is_decided_in_this_method": false}, "notes_on_the_results": {"notes": ["Within 1.5 eV of the Fermi level the density of states, per eV and atom and averaged over about 0.1 eV, is highest (1.18) at the lower end of that range. Within 1.5 eV of the Fermi level it is lowest (0.000) at +1.35 eV.", "The remaining notes are on the crystal's structure and ground state.", "The magnetic order is undecided, since the lowest states are too close to rank with confidence.", "The ground state leaves out spin–orbit coupling, which is strong on Rh, and can change or remove the moments, and with them the order and any gap."]}, "run_times": {"this_property": ["Our DFT code, r²SCAN single point with density of states, 2 runs (76 atoms, 72 k-points, 288-point k-mesh for the density of states, spin-polarised): 77 to 81 min each on 16 vCPUs (AMD EPYC).", "Of these, the runs added for the analysis of the shells (methods run: r²SCAN) used 21 vCPU-hours.", "Of these, the runs added for the analysis of the Fermi level (methods run: r²SCAN) used 21 vCPU-hours.", "A calculation may also rest on runs that weren't added for it."]}}